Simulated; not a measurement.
{"film": "amorphous In–Ga–Zn oxide (In:Ga:Zn = 1:4:1)", "defect": "an added N₂ molecule", "series": "N₂ molecules in amorphous In–Ga–Zn oxide (In:Ga:Zn = 1:4:1), from site to site", "method": "Plane-wave PAW DFT in our DFT code, at the one k-point (¼, ¼, ¼) and at the film's own fixed lattice. r²SCAN found the structures, with the middle of a smooth cutoff at 330 eV in the searches and then at 540 eV. HSE06, DD-PBE0 and HISS are single points at those structures, at 510 eV. DD-PBE0 has 1/ε∞ = 0.294 of exact exchange, by the film's calculated ε∞, and HISS is a double range-separated hybrid. An even number of electrons was relaxed without spin, and then tested for a lower magnetic state in r²SCAN, but not in the hybrids. \"HSE06, relaxed\" is no single point, but has each structure converged again in HSE06. At each charge DFT relaxed starting structures about the site. Where a first round of those gave a form of the wanted sort, with an even number of electrons, a learned potential proposed more. The lowest form of that sort was taken, which needn't be the lowest in the cell. Where hops were searched, it then settled, step by step, into any lower minimum that it reaches with its charge kept, either over less than 0.2 eV or, if that minimum is no hop away, by a way no higher than its lowest hop. The film wasn't annealed about it. Only whole, neutral N₂ was searched. The first starts lay within about 3.5 Å of the chosen O, and were followed wherever they relaxed to. No dispersion correction was added, which would lower a molecule's energy in the film. Its turning and rattling are treated as harmonic vibrations, which is crude in a wide void. A formation energy counts from the free molecule at rest. The edges are from a 2×2×2 mesh through Γ. Electrons that spread over more than a quarter of the atoms are the band's, and give no value. Atoms' charges and spins, lengths and harmonic wavenumbers are r²SCAN's, the last with all but the defect's own atoms held. A free energy adds the ideal gases, those atoms' modes and an O₂'s spin states, less the chosen O's three modes for each O of the film that those atoms include or replace, and no other change in the film's vibrations or edges. To see whether the glass itself had relaxed, each of r²SCAN's forms was undone and relaxed, which can miss a gain. A form one hop away wasn't, and may include one. It's the end of a hop that was recorded, and others may end lower. In, Ga and Zn count as bonded to O, F or N within 2.65, 2.35 and 2.5 Å, and to Cl within 0.35 more. Two anions are bonded within 2.1 Å, or 2.3 with Cl. A metal's count of O leaves out an added O₂. Its bond to O is broken or made if it passes that length by 0.15 Å on both sides. Coordinates are in Å from the middle of the defect's anions, or from the O that has most of a lone hole, as are a form's distances to the chosen site and to other forms. The film's change leaves out any atom that is added or taken out, with its bonds.", "film's_making": "The film is modelled by 8 cubic, periodic and stoichiometric cells of 174 atoms, with no surface and no hydrogen of their own. A learned potential cooled each from a melt, at 10 K/ps from 1,900 to 700 K, at no pressure. r²SCAN relaxed the cells to zero pressure, though a cube keeps a shear stress of about 1 GPa, and aged them: it put a vacancy (neutral, and +2) or a proton at each O, or a hydride beside each metal atom, relaxed, undid that and relaxed again, and kept any form that was over 0.04 eV lower with no O–O or metal–metal bond. A wider search can still find lower ones. A sputtered or ALD film isn't made so, and its structure may differ.", "known_errors": "At 30 sites of ten such defects in three compositions, r²SCAN's search was repeated with up to twice the starts and other random shakes. Of their 55 forms, 51 kept their energy within 0.05 eV. The other four differed by 0.3 to 0.5 eV (20 to 35% of r²SCAN's mean gap), two each way, so a search can miss a lower form. In cells four times as large, relaxed again in r²SCAN at the lower cutoff and with no new search, 55 formation energies moved by 0.13 eV, and 39 levels by 0.12 (root mean squares; both about 9% of that gap). Those of charged added O, of two holes and of two trapped electrons moved by up to 0.5. At the same structures, 16 r²SCAN levels differed in VASP by 0.04 eV, and 47 formation energies by 0.08 (root mean squares; 3 and 6% of that gap).", "lab_check": "No energy or level of this defect in an amorphous film was compared with a measurement, so those and their trends with composition are unchecked.", "cell": {"atoms": "In12 Ga48 Zn12 O102", "side_Å": 12.87, "film's_density_g/cm³": 5.53}, "site": "cell 4, site 124, an O that was chosen beside its cell's widest void", "cell's_gap_eV": {"r²SCAN": 1.89, "HSE06": 3.02, "DD-PBE0": 4.16, "HISS": 3.99, "HSE06, relaxed": 3.07}, "charges": [{"charge": "0", "starting_structures": "27", "it_is": "an N₂ molecule", "bonds": ["N–N at 1.094 Å"], "its_anions": [{"atom": "N", "its_metals_(and_how_many_O_each_has)": "none", "Bader_charge_e": 0.0}, {"atom": "N", "its_metals_(and_how_many_O_each_has)": "none", "Bader_charge_e": -0.07}], "from_the_chosen_site_Å": 2.21, "film's_change": {"furthest_move": "O by 0.85 Å", "move_over_0.5_Å": "1 O and 3 Zn", "bonds_broken": "3 Zn–O", "bonds_made": "2 Zn–O"}, "atoms_within_3.5_Å_xyz": "N -0.05 0.52 0.17; N 0.05 -0.52 -0.17; O 2.18 1.07 -1.23; O -1.57 -0.11 2.30; O 2.50 -1.03 1.14; O -0.73 -0.47 -2.90; In 1.51 -0.54 -2.58; O -2.54 1.81 0.17; Zn -1.03 1.38 -2.62; O -2.19 -2.34 -0.06; O 1.16 1.04 2.81; Zn -3.08 0.18 1.06; Ga -0.68 1.31 2.98; Ga 1.92 -0.72 2.81", "its_own_atoms'_wavenumbers_cm⁻¹": [2391, 227, 211, 175, 159, 79], "formation_energy_eV": {"r²SCAN": 0.75, "HSE06": 1.08, "DD-PBE0": 1.03, "HISS": 0.9, "HSE06, relaxed": 1.08}, "to_add_for_a_free_energy_eV": {"against": "1 bar of N₂"}}], "note_on_the_runs": "A run of rough relaxations has up to four, with the time of all and the steps of the longest.", "run_times": ["rough r²SCAN relaxations of a search, in our DFT code, 8 runs (174 to 176 atoms): 140 to 2,047 s each on 4 vCPUs (AMD EPYC, Intel Xeon).", "relaxations with a learned potential, and not DFT (176 atoms): 6 s on one shared H100.", "r²SCAN relaxation and single point, in our DFT code (176 atoms): 402 s on 8 vCPUs (Intel Xeon).", "single points in HSE06, DD-PBE0, HISS, with the search for lower states, in our DFT code (176 atoms): 44 s on one H100.", "HSE06 relaxation and single point, in our DFT code (176 atoms): 24 s on one H100.", "r²SCAN force constants by finite differences, in our DFT code, 2 runs (174 to 176 atoms): 406 to 1,302 s each on 8 vCPUs (Intel Xeon).", "the molecule N₂ in each method, with its modes, in our DFT code (2 atoms): 301 s on 8 vCPUs (Intel Xeon).", "rough r²SCAN relaxations of a search, in our DFT code (174 atoms): 8 s on one H200.", "r²SCAN relaxation and single point, in our DFT code (174 atoms): 13 s on one H200.", "single points in HSE06, DD-PBE0, HISS, with the search for lower states, in our DFT code (174 atoms): 36 s on one H200.", "HSE06 relaxation and single point, in our DFT code (174 atoms): 19 s on one H200.", "single points in r²SCAN, HSE06, DD-PBE0, HISS, with the search for lower states, in our DFT code (174 atoms): 114 s on one H200.", "single points in HSE06, with the search for lower states, in our DFT code (174 atoms): 37 s on one H200."]}